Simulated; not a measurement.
{"material": "amorphous As₃₅Si₉Te₄₁.₄Se₁₄.₆", "family": "chalcogenide glasses", "design": {"Ge": 0, "As": 35, "Sb": 0, "Si": 9, "Ga": 0, "chalcogens": {"Te": 74, "Se": 26}}, "nominal_atomic_percent": {"As": 35, "Si": 9, "Te": 41.44, "Se": 14.56}, "method": "One small cell of this glass, which a learned potential quenched from the melt. r²SCAN-D3 in the DFT code relaxed the atoms without spin, in a cell whose volume the potential had set, and HSE06 was run on the result. A gap lies between a cell's highest filled and lowest empty levels at Γ. The gap without tail states leaves about four orbitals per hundred atoms out of each band. The formation energy is from the elements' crystals, with no correction. The quench is many orders of magnitude faster than any real melt's, and the glass has no hydrogen or pores, so a deposited film may be denser or lighter. This composition may crystallise or unmix when it is really melted. In tests r²SCAN-D3 lowered the potential's resting cells by 20 to 75 meV/atom, so the potential's structures are approximate.", "check_against_measurements": "None of these values has been checked against measurements.", "atoms_in_the_cell": {"As": 28, "Se": 12, "Si": 7, "Te": 33}, "shows_crystalline_order": false, "formation_energy_ev_per_atom": 0.025, "r2scan_gap_ev": 0.689, "r2scan_gap_without_tail_states_ev": 1.171, "hse06_gap_ev": 1.051, "hse06_gap_without_tail_states_ev": 1.549, "relaxation": {"converged": true, "steps": 29, "energy_change_ev": -1.408, "largest_force_left_ev_per_angstrom": 0.051}, "structure_from_the_learned_potential": {"cubic_cell_side_angstrom": 13.765, "positions_angstrom": {"As": [[12.901, 2.043, 8.499], [9.135, 7.906, 5.128], [2.901, 3.915, 2.279], [3.049, 9.221, 8.31], [0.262, 3.996, 9.544], [10.609, 12.31, 0.421], [8.626, 8.671, 8.737], [0.835, 6.776, 0.665], [0.86, 12.469, 4.263], [12.426, 13.415, 3.603], [7.837, 4.383, 4.694], [7.45, 7.467, 6.897], [11.627, 6.741, 10.724], [13.452, 1.137, 1.871], [0.218, 5.929, 4.281], [2.418, 2.006, 11.089], [4.179, 11.29, 5.194], [5.247, 1.313, 4.539], [10.579, 6.053, 6.008], [6.943, 0.385, 0.631], [12.086, 5.291, 8.752], [8.475, 5.195, 7.011], [8.089, 2.224, 13.141], [4.216, 0.549, 12.129], [0.595, 13.413, 0.076], [5.007, 3.142, 6.218], [11.871, 11.351, 2.321], [13.596, 10.576, 9.313]], "Se": [[1.241, 3.039, 12.962], [13.411, 2.809, 6.223], [6.553, 9.274, 9.876], [3.178, 2.309, 7.617], [5.622, 7.246, 3.665], [11.951, 1.465, 11.795], [4.27, 10.706, 2.822], [8.035, 10.097, 3.068], [8.841, 6.62, 1.614], [6.234, 8.903, 0.314], [11.789, 5.08, 12.518], [6.205, 10.299, 6.16]], "Si": [[3.419, 12.475, 10.782], [13.134, 3.429, 11.685], [1.527, 1.531, 6.256], [5.259, 10.201, 8.251], [7.823, 6.552, 3.679], [5.961, 9.226, 2.561], [8.364, 8.83, 1.164]], "Te": [[12.377, 9.908, 5.487], [7.169, 12.446, 12.396], [7.751, 0.654, 5.326], [3.647, 6.677, 7.959], [6.952, 1.998, 7.638], [8.06, 0.821, 10.927], [3.154, 13.671, 0.649], [10.524, 3.179, 8.846], [11.247, 1.79, 0.511], [3.735, 5.912, 10.58], [8.928, 13.447, 2.196], [10.395, 4.181, 4.179], [3.318, 10.146, 11.753], [12.726, 8.483, 7.854], [10.613, 12.975, 8.112], [10.097, 9.731, 13.383], [3.333, 5.989, 0.673], [5.994, 3.846, 12.975], [2.498, 9.351, 5.759], [11.225, 11.332, 10.236], [9.021, 6.65, 10.365], [4.873, 12.658, 8.723], [5.701, 3.977, 10.213], [10.037, 11.335, 5.985], [0.45, 11.023, 1.196], [5.453, 3.011, 2.502], [0.866, 12.936, 6.881], [13.419, 4.808, 1.974], [2.694, 5.117, 4.614], [2.212, 1.015, 3.859], [1.148, 13.516, 10.351], [0.659, 9.293, 11.457], [0.741, 8.151, 2.93]]}}, "structure_relaxed_by_dft": {"cubic_cell_side_angstrom": 13.765, "positions_angstrom": {"As": [[13.173, 2.502, 8.519], [9.132, 7.855, 5.414], [3.336, 4.028, 1.965], [3.216, 8.744, 8.326], [0.076, 4.57, 9.716], [10.434, 12.314, 0.35], [8.665, 8.137, 9.107], [1.368, 7.002, 0.627], [0.9, 12.946, 4.054], [12.363, 13.743, 3.501], [7.568, 4.445, 4.807], [7.46, 7.189, 7.151], [11.336, 6.787, 11.129], [13.281, 1.403, 1.736], [1.151, 6.308, 4.325], [2.141, 1.774, 10.888], [4.366, 11.45, 5.509], [5.282, 1.173, 4.227], [10.571, 5.818, 5.867], [6.713, 0.187, 0.413], [11.742, 5.583, 9.028], [8.572, 4.986, 7.081], [7.914, 1.824, 12.693], [3.929, 0.317, 11.989], [0.474, 13.591, 0.022], [5.248, 2.879, 6.124], [11.764, 11.636, 2.319], [13.346, 10.338, 9.332]], "Se": [[1.185, 2.904, 12.853], [13.679, 3.335, 6.308], [6.796, 9.422, 10.025], [3.367, 2.291, 7.637], [5.605, 7.608, 3.844], [11.626, 1.894, 11.551], [4.632, 11.213, 3.073], [8.284, 10.165, 3.09], [8.728, 6.602, 1.812], [6.261, 9.151, 0.474], [12.019, 5.35, 12.965], [6.367, 10.401, 6.381]], "Si": [[2.916, 12.179, 10.879], [13.042, 3.667, 11.772], [1.604, 1.802, 6.274], [5.312, 9.959, 8.368], [7.729, 6.699, 3.891], [6.117, 9.542, 2.74], [8.443, 8.812, 1.239]], "Te": [[12.427, 10.115, 5.346], [6.886, 11.916, 12.454], [7.728, 0.38, 5.075], [3.504, 6.175, 7.76], [7.055, 1.54, 7.521], [7.949, 0.105, 10.751], [3.001, 0.007, 0.636], [10.596, 3.191, 8.597], [11.016, 1.534, 0.337], [3.345, 5.5, 10.456], [8.755, 13.608, 2.036], [10.036, 3.923, 4.11], [2.781, 9.922, 11.961], [12.725, 8.469, 7.567], [10.743, 12.961, 8.154], [10.327, 9.477, 13.589], [3.839, 6.02, 0.318], [5.73, 3.39, 12.691], [2.508, 9.598, 5.967], [10.983, 11.14, 10.209], [8.644, 6.247, 10.957], [4.37, 12.259, 8.789], [6.002, 4.668, 10.22], [10.051, 11.321, 6.09], [0.151, 11.158, 0.974], [5.842, 3.009, 2.29], [0.824, 13.215, 6.693], [0.253, 5.155, 2.112], [3.426, 4.968, 4.469], [2.102, 1.6, 3.828], [0.721, 13.336, 10.372], [0.191, 8.701, 11.256], [1.812, 8.384, 2.857]]}}, "run_times": ["a learned potential's quench at 0.5 K/ps in LAMMPS, 4 melts to a run, 4 runs (399 to 401 atoms): 4,662 to 5,001 s each on 4 vCPUs (Intel Xeon).", "a learned potential's quench of 6 small cells in LAMMPS (80 atoms): 277 s on 4 vCPUs (AMD EPYC).", "r²SCAN-D3 relaxation, 6 runs (79 to 81 atoms): 178 to 481 s each on 16 vCPUs (AMD EPYC).", "r²SCAN-D3 single point, 6 runs (79 to 81 atoms): 10 to 14 s each on 16 vCPUs (AMD EPYC).", "HSE06 single point, 6 runs (79 to 81 atoms): 43 to 75 s each on 16 vCPUs (AMD EPYC, Intel Xeon)."]}